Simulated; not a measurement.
{"series": "Local modes of C_Si–H_i(+1) across hosts", "what_changes": "the host", "about": "These values are gathered from the members' own records, and the series may have further members that aren't given here. A pair of members is compared in the methods that have both. The methods disagree on it if two put it in opposite orders, each by more than any stated margin, and it's otherwise too close to tell if one is within that margin. Signs are counted likewise. A percentage is null where the mean size is within the margin. Agreement between methods doesn't show that they're right.", "quantities": [{"quantity": "the harmonic wavenumber of the highest local vibrational mode of the defect's light atoms and their neighbours, in cm⁻¹", "methods_and_checks": ["Plane-wave PAW DFT in VASP, by finite displacements, in cells of 64 to 224 sites. Each method relaxes the defect itself, on one fixed lattice. A mode counts as local only outside the host's phonon bands, so a defect with none may still vibrate faster than one whose mode lies in a gap between them. Another method's value is for the mode that is highest in r²SCAN, though it may not be that method's own highest. It's r²SCAN's value times their ratio, which may be from a smaller cell or fewer k-points. A small v is a vacancy. For modes of H, r²SCAN passed a check against 43 measured lines, mostly stretches, in Si, Ge, III–V and II–VI compounds and oxides. Taking the anharmonic fundamental where one is given, it was 3.3% off on average and 12% at worst, and its changes between defects in one host were 15% off, with the right sign in all 61 that were over 3%. Ten of those stretches have only a harmonic value, which was 5% too high on average. With the same anharmonic shifts, HSE06 was about 4% off (mostly too high), PBEsol 6% (mostly too low) and RPBE 3%."], "members": [{"member": "3C-SiC", "note": "In r²SCAN it lies 208% above the host's phonon bands. The light atom with the largest share is H (93%), which is nearest to C at 1.09 Å.", "r²SCAN": 2970.0, "HSE06": 3091.0, "PBEsol": 2895.0, "RPBE": 2932.0}, {"member": "4H-SiC", "note": "In r²SCAN it lies 214% above the host's phonon bands. The light atom with the largest share is H (93%), which is nearest to C at 1.09 Å.", "r²SCAN": 3008.0, "HSE06": 3132.0, "PBEsol": 2922.0, "RPBE": 2965.0}, {"member": "silicon", "note": "In r²SCAN it lies 412% above the host's phonon bands. The light atom with the largest share is H (92%), which is nearest to C at 1.12 Å.", "r²SCAN": 2658.0, "HSE06": 2763.0, "PBEsol": 2611.0, "RPBE": 2654.0}, {"member": "α-quartz SiO₂", "note": "In r²SCAN it lies 201% above the host's phonon bands. The light atom with the largest share is H (94%), which is nearest to O at 0.97 Å.", "r²SCAN": 3687.0, "HSE06": 3754.0, "PBEsol": 3506.0, "RPBE": 3626.0}, {"member": "β-Si₃N₄", "note": "In r²SCAN it lies 222% above the host's phonon bands. The light atom with the largest share is H (94%), which is nearest to N at 1.00 Å.", "r²SCAN": 3607.0, "HSE06": 3639.0, "PBEsol": 3346.0, "RPBE": 3481.0}], "agreement": {"margin": 10.0, "all methods": {"on_each_member's_sign": {"agree": 5, "disagree": 0}, "on_each_pair's_order": {"agree": 10, "disagree": 0}}, "HSE06 against r²SCAN": {"on_each_member's_sign": {"agree": 5, "disagree": 0}, "on_each_pair's_order": {"agree": 10, "disagree": 0}, "mean_difference": 89.8, "mean_absolute_difference_as_percent_of_the_mean_size": 2.8, "mean_absolute_difference_in_changes_between_members_as_percent_of_their_mean_size": 8.8}, "PBEsol against r²SCAN": {"on_each_member's_sign": {"agree": 5, "disagree": 0}, "on_each_pair's_order": {"agree": 10, "disagree": 0}, "mean_difference": -130.0, "mean_absolute_difference_as_percent_of_the_mean_size": 4.1, "mean_absolute_difference_in_changes_between_members_as_percent_of_their_mean_size": 19.8}, "RPBE against r²SCAN": {"on_each_member's_sign": {"agree": 5, "disagree": 0}, "on_each_pair's_order": {"agree": 10, "disagree": 0}, "mean_difference": -54.4, "mean_absolute_difference_as_percent_of_the_mean_size": 1.7, "mean_absolute_difference_in_changes_between_members_as_percent_of_their_mean_size": 9.9}}}]}